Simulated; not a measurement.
{"material": "P6₃/mmc Ta₄AlC₃(0001) on I-42m Ag₂ZnSnS₄(001)", "family": "metals on semiconductors and insulators", "design": {"substrate": "Ag2ZnSnS4", "film": "Ta4AlC3", "fit": 1}, "method": "One abrupt interface between two stoichiometric slabs in vacuum, at 0 K, with the film strained to the substrate. Indices are on the axes of each space group's standard setting. Each crystal was relaxed beforehand in r²SCAN+rVV10 in VASP. The learned potential PET-MAD ranked its faces and endings, and with D3 chose the arrangement, and but for magnetic metals and some other magnets set the film's thinning and inner displacements and each slab's far face, which DFT holds as they are. r²SCAN+rVV10 in our DFT code (PAW, 480 eV, dipole correction) relaxed up to 6 Å on each side of the interface, and the same atoms of each slab alone, for up to three pairs of endings. The values are those of the pair with the highest work of separation less the cost of its two cuts, which is the potential's less what the bare slabs gain in DFT. Band edges are those of the unstrained bulk crystals in HSE06, plus any spin–orbit shift from r²SCAN in VASP, lined up by the atoms' potentials in each slab's middle, and followed to the interface along any field there.", "check_against_measurements": {"summary": "The barriers were compared with published measurements on 249 pairs, whatever face was measured and with a pair's two barriers related by its measured gap, and were 0.45 eV off for electrons and 0.53 for holes (root mean square), with the largest misses on wide gaps. Their differences between two substrates under one metal beat predicting none, though for electrons only narrowly without the gaps of over 5 eV, but those between two metals on one substrate didn't: they were 0.44 eV off against 0.38, though 70% of those measured at 0.2 eV or more had the right sign. The works were compared with those of 62 pairs, mostly from liquid drops on ceramics or glass and then raised by 28% (the median by which the solid metals' calculated surface energies exceed their liquids' measured surface tensions), and were 0.76 J/m² too high on average, most of all on nitrides, SiC and diamond, and their differences were worse than predicting none (1.04 against 0.54 J/m²). The dipole is unchecked. Where two metals' barriers were calculated to differ by 0.65 eV or more, the measured difference was typically a third of that, so a ranking of metals is the calculation's, and may not hold in real contacts. The 25 electron barriers that were calculated at 0.6 eV or less, with 1.5 eV or more for holes, were 0.5 eV too low on average. About a fifth of the library was added after this comparison: most of its magnets, ordered alloys and semimetals, every crystal of over 24 atoms, and those with Pr, Nd or a noble gas. Eleven electron barriers with those metals, seven of them Cr's, were then 0.77 eV off, or 0.43 without Cr on BN, which was 2.2 eV too low. Three more were stopped unfinished.", "properties": {"electron barrier": {"bar": "missed, with an error in a change of substrate of 0.63 eV, against a bar of 0.40 and 1.31 for predicting no change", "least_change_taken_as_resolved": "0.65 eV"}, "hole barrier": {"bar": "missed, with an error in a change of substrate of 0.80 eV, against a bar of 0.40 and 1.71 for predicting no change", "least_change_taken_as_resolved": "0.8 eV"}}, "failed": {"a barrier's change between two metals on one substrate": "an error of 0.44 eV, against a bar of 0.40 and 0.38 for predicting no change", "work of separation": "an error in a change of 1.04 J/m², against a bar of 0.45 and 0.54 for predicting no change"}}, "warnings": ["Nothing tests how far the two crystals would react in time, or whether this interface could be grown. Other faces, endings or oxygen contents can give very different values."], "caution": "Some of these results are doubtful; see the notes after them.", "substrate": {"formula": "Ag2ZnSnS4", "space_group": "I-42m", "lattice_lengths_A": [5.451, 5.451, 12.152], "face": "(001)", "cells_in_the_ending": 1, "outer_planes_before_relaxing": "Ag, S₂ at 1.6 Å (the cut goes through a plane of Ag₂, and leaves it partly filled, with Ag)", "on_the_relaxed_bare_face": "each element's outermost atom lies at a depth of 0.0 Å for Ag, 0.4 Å for S, 1.8 Å for Zn and 1.9 Å for Sn", "hse06_gap_eV": 1.32, "r2scan_rvv10_gap_without_spin_orbit_coupling_eV": 0.64, "spin_orbit_coupling_included": true, "bare_ionisation_energy_eV": 5.62, "bare_electron_affinity_eV": 4.3}, "film": {"formula": "Ta4AlC3", "space_group": "P6_3/mmc", "lattice_lengths_A": [3.118, 3.118, 24.13], "face": "(0001)", "cells_in_the_ending": 1, "outer_planes_before_relaxing": "Ta, C at 1.2 Å, Ta at 2.5 Å", "on_the_relaxed_bare_face": "each element's outermost atom lies at a depth of 0.0 Å for Ta, 1.1 Å for C and 9.6 Å for Al", "note": "The lattice lengths are the unstrained crystal's, and the bare levels the strained film's.", "bare_work_function_eV": 4.91}, "fit": "10 cells of Ta₄AlC₃(0001) on 3 of Ag₂ZnSnS₄(001), with [1-100] along [100], in 89.1 Å² and 176 atoms; the film is strained by +4.9% and +0.9% in the plane and −2.4% along its normal", "values": {"electron_barrier_eV": -0.01, "hole_barrier_eV": 1.34, "work_of_separation_J_per_m2": 3.33, "shortest_distance_across_A": 2.45, "interface_dipole_eV": 0.63}, "standard_errors": {"electron_barrier_eV": 0.2, "hole_barrier_eV": 0.2, "interface_dipole_eV": 0.2}, "definitions": {"electron_barrier_eV": "The substrate's conduction edge less the Fermi level.", "hole_barrier_eV": "The Fermi level less the substrate's valence edge.", "work_of_separation_J_per_m2": "The energy to part the interface into two relaxed slabs, with the film still strained.", "shortest_distance_across_A": "The shortest distance between an atom of the substrate and one of the film.", "interface_dipole_eV": "How far joining raises the film's levels against the substrate's, from where a common vacuum level puts them.", "standard_errors": "Rough allowances for tied endings, a field in a slab, charge in r²SCAN's bands or a semimetal's gap on the k-mesh. They aren't statistical, and leave out the method's own error."}, "search": ["the learned potential PET-MAD, with D3's dispersion, relaxed 32 placings of 2 pairs of endings, and has a work of separation of 3.68 J/m² for this one", "Ag₂ZnSnS₄ ends, before relaxing and in one cell of its face, in Ag, S₂ at 1.6 Å (the cut goes through a plane of Ag₂, and leaves it partly filled, with Ag)", "Ta₄AlC₃ ends, before relaxing and in one cell of its face, in Ta, C at 1.2 Å, Ta at 2.5 Å"], "other_endings": [], "bonding": "shortest distance across 2.45 Å (Ta–S, the film's atom first); contacts within 1.17 times their covalent radii and 0.7 Å of both atoms' shortest: Ta–S 20.2 per nm² at 2.45–2.59 Å, Ta–Ag 10.1 per nm² at 2.76–3.06 Å", "structure": {"cell_A": [[5.451, 0.0, 0.0], [0.0, 16.352, 0.0], [0.0, 0.0, 48.0]], "symbols": "Ag S S Zn Sn S S Ag Ag S S Zn Sn S S Ag Ag S S Zn Sn S S Ag Ag S S Zn Sn S S Ag Ag S S Zn Sn S S Ag Ag S S Zn Sn S S Ag Ag S S Zn Sn S S Ag Ag S S Zn Sn S S Ag Ag S S Zn Sn S S Ag Ag S S Zn Sn S S Ag Ag S S Zn Sn S S Ag Ag S S Zn Sn S S Ag Al Ta C Ta C Ta C Ta Al Ta C Ta C Ta C Ta Al Ta C Ta C Ta C Ta Al Ta C Ta C Ta C Ta Al Ta C Ta C Ta C Ta Al Ta C Ta C Ta C Ta Al Ta C Ta C Ta C Ta Al Ta C Ta C Ta C Ta Al Ta C Ta C Ta C Ta Al Ta C Ta C Ta C Ta", "substrate_atoms": 96, "positions_from_the_learned_potential_A": [[2.72, 0.0, 7.3], [1.13, 1.62, 7.71], [4.31, 3.84, 7.7], [2.72, 2.73, 9.1], [5.45, 0.0, 9.15], [4.03, 1.4, 10.54], [1.42, 4.07, 10.54], [0.0, 2.73, 12.19], [2.73, 0.0, 12.19], [4.12, 4.12, 13.82], [1.33, 1.33, 13.82], [0.0, 0.0, 15.22], [2.73, 2.73, 15.22], [1.33, 4.12, 16.62], [4.12, 1.33, 16.62], [2.73, 0.0, 18.26], [0.0, 2.73, 18.26], [1.4, 1.4, 19.9], [4.05, 4.05, 19.9], [2.73, 2.73, 21.3], [0.0, 0.0, 21.3], [4.05, 1.4, 22.7], [1.4, 4.05, 22.7], [0.0, 2.73, 24.34], [2.73, 0.0, 24.34], [4.06, 4.03, 26.05], [1.38, 1.46, 26.35], [0.37, 15.93, 27.13], [3.68, 1.95, 27.43], [3.23, 3.8, 29.48], [0.55, 15.45, 29.44], [0.7, 2.08, 28.93], [2.72, 5.46, 7.3], [1.13, 7.08, 7.71], [4.31, 9.29, 7.7], [2.72, 8.18, 9.1], [5.45, 5.45, 9.15], [4.03, 6.85, 10.54], [1.42, 9.52, 10.54], [0.0, 8.18, 12.19], [2.73, 5.45, 12.19], [4.12, 9.57, 13.82], [1.33, 6.78, 13.82], [0.0, 5.45, 15.22], [2.73, 8.18, 15.22], [1.33, 9.57, 16.62], [4.12, 6.78, 16.62], [2.73, 5.45, 18.26], [0.0, 8.18, 18.26], [1.4, 6.85, 19.9], [4.05, 9.5, 19.9], [2.73, 8.18, 21.3], [0.0, 5.45, 21.3], [4.05, 6.85, 22.7], [1.4, 9.5, 22.7], [0.0, 8.18, 24.34], [2.73, 5.45, 24.34], [4.29, 9.76, 25.84], [1.28, 6.7, 25.86], [5.45, 5.43, 27.14], [2.54, 8.49, 27.22], [0.51, 8.75, 29.51], [0.51, 5.48, 29.46], [3.49, 6.89, 29.03], [2.72, 10.91, 7.3], [1.13, 12.53, 7.71], [4.31, 14.74, 7.7], [2.72, 13.63, 9.1], [5.45, 10.91, 9.15], [4.03, 12.3, 10.54], [1.42, 14.97, 10.54], [0.0, 13.63, 12.19], [2.73, 10.9, 12.19], [4.12, 15.02, 13.82], [1.33, 12.23, 13.82], [0.0, 10.9, 15.22], [2.73, 13.63, 15.22], [1.33, 15.02, 16.62], [4.12, 12.23, 16.62], [2.73, 10.9, 18.26], [0.0, 13.63, 18.26], [1.4, 12.3, 19.9], [4.05, 14.96, 19.9], [2.73, 13.63, 21.3], [0.0, 10.9, 21.3], [4.05, 12.3, 22.7], [1.4, 14.96, 22.7], [0.0, 13.63, 24.34], [2.73, 10.9, 24.34], [4.1, 15.05, 26.02], [1.44, 12.53, 26.28], [0.95, 10.29, 26.47], [3.89, 12.68, 27.02], [3.25, 13.76, 29.49], [3.26, 10.45, 29.49], [0.64, 12.08, 28.9], [4.98, 7.13, 40.7], [4.07, 5.5, 38.55], [0.45, 5.49, 37.41], [5.0, 7.13, 36.14], [4.11, 5.5, 34.87], [0.5, 5.48, 33.56], [5.06, 7.12, 32.29], [4.17, 5.41, 31.22], [4.98, 10.4, 40.7], [4.07, 8.77, 38.55], [0.45, 8.76, 37.41], [5.0, 10.4, 36.14], [4.1, 8.76, 34.86], [0.48, 8.76, 33.55], [5.03, 10.4, 32.3], [4.16, 8.81, 31.17], [2.25, 8.77, 40.7], [1.34, 7.13, 38.55], [3.17, 7.13, 37.41], [2.27, 8.76, 36.14], [1.38, 7.13, 34.86], [3.21, 7.12, 33.51], [2.3, 8.77, 32.3], [1.4, 7.12, 31.15], [4.98, 13.67, 40.7], [4.07, 12.04, 38.55], [0.45, 12.04, 37.41], [5.0, 13.67, 36.14], [4.11, 12.04, 34.86], [0.49, 12.05, 33.5], [5.04, 13.71, 32.3], [4.13, 12.07, 31.15], [2.25, 12.04, 40.7], [1.34, 10.4, 38.55], [3.17, 10.4, 37.41], [2.27, 12.03, 36.14], [1.37, 10.41, 34.86], [3.2, 10.41, 33.55], [2.33, 12.06, 32.28], [1.44, 10.38, 31.16], [4.98, 0.59, 40.7], [4.07, 15.31, 38.55], [0.45, 15.31, 37.41], [5.0, 0.59, 36.14], [4.11, 15.3, 34.88], [0.49, 15.29, 33.6], [5.08, 0.6, 32.33], [4.19, 15.31, 31.18], [2.25, 15.31, 40.7], [1.34, 13.67, 38.55], [3.17, 13.67, 37.41], [2.27, 15.3, 36.14], [1.38, 13.66, 34.87], [3.22, 13.68, 33.55], [2.32, 15.32, 32.32], [1.44, 13.75, 31.15], [4.98, 3.86, 40.7], [4.07, 2.23, 38.55], [0.45, 2.22, 37.41], [5.0, 3.86, 36.14], [4.11, 2.22, 34.88], [0.51, 2.23, 33.56], [5.03, 3.81, 32.33], [4.13, 2.24, 31.2], [2.25, 2.23, 40.7], [1.34, 0.59, 38.55], [3.17, 0.59, 37.41], [2.27, 2.22, 36.14], [1.39, 0.59, 34.88], [3.25, 0.58, 33.56], [2.34, 2.22, 32.33], [1.41, 0.57, 31.24], [2.25, 5.5, 40.7], [1.34, 3.86, 38.55], [3.17, 3.86, 37.41], [2.27, 5.49, 36.14], [1.38, 3.86, 34.88], [3.2, 3.86, 33.59], [2.31, 5.46, 32.3], [1.43, 3.83, 31.16]], "relaxed_positions_A": [[2.72, 0.0, 7.3], [1.13, 1.62, 7.71], [4.31, 3.84, 7.7], [2.72, 2.73, 9.1], [5.45, 0.0, 9.15], [4.03, 1.4, 10.54], [1.42, 4.07, 10.54], [0.0, 2.73, 12.19], [2.73, 0.0, 12.19], [4.12, 4.12, 13.82], [1.33, 1.33, 13.82], [0.0, 0.0, 15.22], [2.73, 2.73, 15.22], [1.33, 4.12, 16.62], [4.12, 1.33, 16.62], [2.73, 0.0, 18.26], [0.0, 2.73, 18.26], [1.4, 1.4, 19.9], [4.05, 4.05, 19.9], [2.73, 2.73, 21.3], [0.0, 0.0, 21.3], [4.05, 1.4, 22.7], [1.4, 4.05, 22.7], [0.0, 2.73, 24.34], [2.73, 0.0, 24.34], [4.03, 3.98, 26.06], [1.35, 1.41, 26.29], [0.33, 15.92, 27.12], [3.62, 1.91, 27.46], [3.24, 3.82, 29.51], [0.56, 15.44, 29.43], [0.72, 2.14, 28.94], [2.72, 5.46, 7.3], [1.13, 7.08, 7.71], [4.31, 9.29, 7.7], [2.72, 8.18, 9.1], [5.45, 5.45, 9.15], [4.03, 6.85, 10.54], [1.42, 9.52, 10.54], [0.0, 8.18, 12.19], [2.73, 5.45, 12.19], [4.12, 9.57, 13.82], [1.33, 6.78, 13.82], [0.0, 5.45, 15.22], [2.73, 8.18, 15.22], [1.33, 9.57, 16.62], [4.12, 6.78, 16.62], [2.73, 5.45, 18.26], [0.0, 8.18, 18.26], [1.4, 6.85, 19.9], [4.05, 9.5, 19.9], [2.73, 8.18, 21.3], [0.0, 5.45, 21.3], [4.05, 6.85, 22.7], [1.4, 9.5, 22.7], [0.0, 8.18, 24.34], [2.73, 5.45, 24.34], [4.32, 9.77, 25.83], [1.19, 6.62, 25.82], [5.1, 5.67, 27.15], [2.6, 8.32, 27.08], [0.52, 8.77, 29.52], [0.53, 5.5, 29.47], [3.54, 6.91, 29.03], [2.72, 10.91, 7.3], [1.13, 12.53, 7.71], [4.31, 14.74, 7.7], [2.72, 13.63, 9.1], [5.45, 10.91, 9.15], [4.03, 12.3, 10.54], [1.42, 14.97, 10.54], [0.0, 13.63, 12.19], [2.73, 10.9, 12.19], [4.12, 15.02, 13.82], [1.33, 12.23, 13.82], [0.0, 10.9, 15.22], [2.73, 13.63, 15.22], [1.33, 15.02, 16.62], [4.12, 12.23, 16.62], [2.73, 10.9, 18.26], [0.0, 13.63, 18.26], [1.4, 12.3, 19.9], [4.05, 14.96, 19.9], [2.73, 13.63, 21.3], [0.0, 10.9, 21.3], [4.05, 12.3, 22.7], [1.4, 14.96, 22.7], [0.0, 13.63, 24.34], [2.73, 10.9, 24.34], [4.07, 15.0, 26.01], [1.42, 12.46, 26.26], [0.98, 10.2, 26.53], [3.87, 12.62, 27.01], [3.27, 13.74, 29.51], [3.27, 10.45, 29.51], [0.66, 12.07, 28.93], [5.02, 7.14, 40.8], [4.11, 5.51, 38.65], [0.49, 5.51, 37.5], [5.04, 7.14, 36.23], [4.14, 5.51, 34.94], [0.5, 5.46, 33.62], [5.08, 7.14, 32.36], [4.22, 5.43, 31.26], [5.02, 10.41, 40.8], [4.11, 8.78, 38.65], [0.49, 8.78, 37.5], [5.04, 10.41, 36.23], [4.13, 8.78, 34.93], [0.51, 8.77, 33.63], [5.05, 10.41, 32.36], [4.18, 8.86, 31.21], [2.3, 8.78, 40.8], [1.39, 7.14, 38.65], [3.22, 7.14, 37.5], [2.32, 8.77, 36.23], [1.41, 7.14, 34.92], [3.23, 7.16, 33.54], [2.33, 8.77, 32.36], [1.38, 7.15, 31.18], [5.02, 13.68, 40.8], [4.11, 12.05, 38.65], [0.49, 12.05, 37.5], [5.04, 13.68, 36.23], [4.14, 12.05, 34.92], [0.49, 12.05, 33.53], [5.05, 13.73, 32.34], [4.1, 12.06, 31.19], [2.3, 12.05, 40.8], [1.39, 10.41, 38.65], [3.22, 10.41, 37.5], [2.32, 12.05, 36.23], [1.41, 10.42, 34.93], [3.22, 10.42, 33.64], [2.33, 12.07, 32.35], [1.48, 10.35, 31.2], [5.02, 0.6, 40.8], [4.11, 15.32, 38.65], [0.49, 15.32, 37.5], [5.04, 0.6, 36.23], [4.14, 15.31, 34.94], [0.51, 15.35, 33.64], [5.09, 0.61, 32.36], [4.19, 15.3, 31.18], [2.3, 15.32, 40.8], [1.39, 13.68, 38.65], [3.22, 13.68, 37.5], [2.32, 15.32, 36.23], [1.41, 13.68, 34.93], [3.21, 13.71, 33.62], [2.34, 15.33, 32.38], [1.49, 13.77, 31.19], [5.02, 3.87, 40.8], [4.11, 2.24, 38.65], [0.49, 2.24, 37.5], [5.04, 3.87, 36.23], [4.14, 2.23, 34.94], [0.52, 2.27, 33.6], [5.05, 3.82, 32.38], [4.14, 2.27, 31.23], [2.3, 2.24, 40.8], [1.39, 0.6, 38.65], [3.22, 0.6, 37.5], [2.32, 2.23, 36.23], [1.42, 0.6, 34.94], [3.26, 0.56, 33.59], [2.34, 2.22, 32.36], [1.41, 0.56, 31.24], [2.3, 5.51, 40.8], [1.39, 3.87, 38.65], [3.22, 3.87, 37.5], [2.32, 5.5, 36.23], [1.42, 3.87, 34.94], [3.24, 3.84, 33.64], [2.34, 5.49, 32.37], [1.45, 3.89, 31.21]], "largest_force_eV_per_A": 0.049}, "notes_on_the_results": {"known_limit": "Against measurements of liquid metals on crystals with a gap, this method's works of separation did worse than predicting no change. They are those of ideal, clean faces, and can be many times the measured ones, above all on diamond, SiC and nitrides. Our DFT code often warns that a k-mesh, which is shifted off Γ, lacks the crystal's symmetry. For 107 bulk crystals with that warning, the HSE06 gaps were within 0.1 eV of VASP's. Its effect on the slabs is untested. ", "warnings": ["Ag₂ZnSnS₄'s bare levels, and so the dipole, are those of its partly filled plane, and may be far from a real surface's. So may the line-up, where the crystals hardly bond.", "The Fermi level has reached r²SCAN's own conduction band, whose carriers hold it back, so the barriers are less sure. The edges are read just behind the relaxed atoms.", "A negative barrier's size isn't reliable, since the edges were corrected after the charge had settled, and the k-mesh misses the band's extremum. It means that there is little or no barrier, and that the other is about the gap.", "The joined cell has rearranged, moving an atom of Ag in Ag₂ZnSnS₄ by 4.0 Å, and another search could end elsewhere.", "The crystals have begun to react or mix, and the values include that. These atoms have lost at least half of their shortest bonds to their own crystal, and are bonded to the other: 4 S of Ag₂ZnSnS₄ (from Ag to Ta) and 1 S of Ag₂ZnSnS₄ (from Zn to Ta)."]}, "run_times": ["structure search with the learned potential PET-MAD and D3 (176 atoms): 459 s on 16 vCPUs (AMD EPYC).", "r²SCAN+rVV10 potentials and edges of a bulk crystal in our DFT code (8 atoms): 5 s on 16 vCPUs (AMD EPYC).", "HSE06 band edges of a bulk crystal in our DFT code (8 atoms): 12 s on 16 vCPUs (AMD EPYC).", "r²SCAN+rVV10 relaxation of a slab in our DFT code, 3 runs (80 to 176 atoms): 103 to 1,895 s each on 16 vCPUs (Intel Xeon).", "r²SCAN+rVV10 single point of a slab in our DFT code, 3 runs (80 to 176 atoms): 173 to 516 s each on 16 vCPUs (Intel Xeon)."]}